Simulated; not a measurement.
{"material": "Aea2 Si₂CN₄(100) on C2/m HgCdO₂(11-1)", "family": "junctions of semiconductors and insulators", "design": {"substrate": "HgCdO2", "film": "Si2CN4", "fit": 1}, "method": "One abrupt interface between two stoichiometric slabs in vacuum, at 0 K, with the film strained to the substrate. Indices are on the axes of each space group's standard setting. Each crystal was relaxed beforehand in r²SCAN+rVV10 in VASP. The learned potential PET-MAD ranked its faces and endings, and with D3 chose the arrangement, and but for magnetic metals and some other magnets set the film's thinning and inner displacements and each slab's far face, which DFT holds as they are. r²SCAN+rVV10 in our DFT code (PAW, 480 eV, dipole correction) relaxed up to 6 Å on each side of the interface, and the same atoms of each slab alone, for up to three pairs of endings. The values are those of the pair with the highest work of separation less the cost of its two cuts, which is the potential's less what the bare slabs gain in DFT. Band edges are those of the unstrained bulk crystals in HSE06, plus any spin–orbit shift from r²SCAN in VASP, lined up by the atoms' potentials in each slab's middle, and followed to the interface along any field there.", "check_against_measurements": {"summary": "The valence offsets were compared with published measurements on 103 pairs, whatever face was measured, and the conduction offsets on 40, many of them derived from measured gaps. They were 0.91 and 0.93 eV off (root mean square). Half of the valence offsets were within 0.38 eV, but 19 missed by over 1 eV, and the worst by 3.9 eV. Sorted afterwards, those with a face that is said to be made neutral by a partly filled plane, or with a warning of a field, did no better than predicting no change, and those with a gap of over 6 eV were about 1.2 eV off. The work and the dipole are unchecked. About a fifth of the library was added after this comparison: most of its magnets, ordered alloys and semimetals, every crystal of over 24 atoms, and those with Pr, Nd or a noble gas.", "properties": {"valence offset": {"bar": "missed, with a mean error in a change of 0.92 eV, against a bar of 0.35 and 1.76 for predicting no change", "least_change_taken_as_resolved": "0.95 eV"}, "conduction offset": {"bar": "missed, with a mean error in a change of 0.70 eV, against a bar of 0.35 and 1.42 for predicting no change", "least_change_taken_as_resolved": "0.95 eV"}}}, "known_limit": "Our DFT code often warns that a k-mesh, which is shifted off Γ, lacks the crystal's symmetry. For 107 bulk crystals with that warning, the HSE06 gaps were within 0.1 eV of VASP's. Its effect on the slabs is untested.", "warnings": ["Nothing tests how far the two crystals would react in time, or whether this interface could be grown. Other faces, endings or oxygen contents can give very different values."], "caution": "Some of these results are doubtful; see the notes after them.", "substrate": {"formula": "HgCdO2", "space_group": "C2/m", "lattice_lengths_A": [6.019, 3.463, 6.466], "face": "(11-1)", "cells_in_the_ending": 1, "outer_planes_before_relaxing": "O, HgCd at 0.6 Å, O at 1.1 Å, O at 2.8 Å", "on_the_relaxed_bare_face": "each element's outermost atom lies at a depth of 0.0 Å for O, 0.4 Å for Hg and 0.5 Å for Cd", "hse06_gap_eV": 1.85, "r2scan_rvv10_gap_without_spin_orbit_coupling_eV": 0.79, "spin_orbit_coupling_included": true, "bare_ionisation_energy_eV": 6.23, "bare_electron_affinity_eV": 4.38}, "film": {"formula": "Si2CN4", "space_group": "Aea2", "lattice_lengths_A": [5.447, 13.937, 4.835], "face": "(100)", "cells_in_the_ending": 1, "outer_planes_before_relaxing": "SiN, CN₂ at 0.7 Å, SiN at 1.3 Å, SiN at 2.8 Å", "on_the_relaxed_bare_face": "each element's outermost atom lies at a depth of 0.0 Å for N, 0.5 Å for C and 0.5 Å for Si", "note": "The lattice lengths are the unstrained crystal's, and the bare levels the strained film's.", "hse06_gap_eV": 5.77, "r2scan_rvv10_gap_without_spin_orbit_coupling_eV": 4.9, "spin_orbit_coupling_included": false, "bare_ionisation_energy_eV": 7.75, "bare_electron_affinity_eV": 1.98}, "fit": "2 cells of Si₂CN₄(100) on 3 of HgCdO₂(11-1), with [01-1] along [011], in 69.1 Å² and 194 atoms; the film is strained by +3.6% and −1.0% in the plane and −0.8% along its normal", "values": {"valence_offset_eV": 0.28, "conduction_offset_eV": 4.2, "work_of_separation_J_per_m2": 1.45, "shortest_distance_across_A": 1.69, "interface_dipole_eV": 1.8, "alignment": "staggered (type II), with the lower conduction edge in HgCdO₂ and the higher valence edge in Si₂CN₄"}, "standard_errors": {}, "definitions": {"valence_offset_eV": "The film's valence edge less the substrate's.", "conduction_offset_eV": "The film's conduction edge less the substrate's.", "work_of_separation_J_per_m2": "The energy to part the interface into two relaxed slabs, with the film still strained.", "shortest_distance_across_A": "The shortest distance between an atom of the substrate and one of the film.", "interface_dipole_eV": "How far joining raises the film's levels against the substrate's, from where a common vacuum level puts them."}, "search": ["the learned potential PET-MAD, with D3's dispersion, relaxed 32 placings, and has a work of separation of 1.50 J/m² for this one", "HgCdO₂ ends, before relaxing and in one cell of its face, in O, HgCd at 0.6 Å, O at 1.1 Å, O at 2.8 Å", "Si₂CN₄ ends, before relaxing and in one cell of its face, in SiN, CN₂ at 0.7 Å, SiN at 1.3 Å, SiN at 2.8 Å"], "other_endings": [], "bonding": "shortest distance across 1.69 Å (Si–O, the film's atom first); contacts within 1.17 times their covalent radii and 0.7 Å of both atoms' shortest: Si–O 2.9 per nm² at 1.69–1.71 Å, N–Cd 1.4 per nm² at 2.19 Å", "structure": {"cell_A": [[3.127, 6.635, 0.0], [-7.289, 6.635, 0.0], [0.0, 0.0, 53.76]], "symbols": "O Hg Cd O O Hg Cd O O Hg Cd O O Hg Cd O O Hg Cd O O Hg Cd O O Hg Cd O O Hg Cd O O Hg Cd O O Hg Cd O O Hg Cd O O Hg Cd O O Hg Cd O O Hg Cd O O Hg Cd O O Hg Cd O O Hg Cd O O Hg Cd O O Hg Cd O O Hg Cd O O Hg Cd O O Hg Cd O O Hg Cd O O Hg Cd O N Si N C N Si N N Si N C N Si N N Si N C N Si N N Si N C N Si N N Si N C N Si N N Si N C N Si N N Si N C N Si N N Si N C N Si N N Si N C N Si N N Si N C N Si N N Si N C N Si N N Si N C N Si N N Si N C N Si N N Si N C N Si N", "substrate_atoms": 96, "positions_from_the_learned_potential_A": [[-5.1, 5.25, 6.94], [-1.78, 7.18, 7.31], [-3.7, 10.59, 7.44], [-1.94, 9.11, 7.74], [-3.69, 10.78, 9.71], [-3.86, 12.68, 10.18], [-1.96, 9.35, 10.1], [-3.69, 7.94, 10.65], [-1.95, 9.7, 12.38], [-5.25, 4.97, 12.94], [-3.69, 8.29, 12.94], [-1.95, 6.87, 13.51], [-3.68, 8.71, 15.21], [-3.85, 10.61, 15.78], [-1.94, 7.29, 15.78], [-4.02, 12.51, 16.34], [-1.94, 7.71, 18.05], [-2.11, 9.62, 18.61], [-4.02, 12.93, 18.61], [-2.28, 11.52, 19.17], [-3.66, 6.72, 20.88], [-3.83, 8.62, 21.44], [-5.4, 5.3, 21.44], [-4.0, 10.52, 22.0], [-5.4, 5.69, 23.79], [-2.1, 7.54, 24.18], [-4.03, 10.86, 24.28], [-2.33, 9.45, 24.63], [-4.01, 10.85, 26.68], [-3.54, 6.0, 27.41], [-2.24, 9.5, 26.91], [-0.56, 8.03, 26.39], [1.84, 5.25, 6.94], [-5.25, 7.18, 7.31], [0.12, 3.95, 7.44], [-5.41, 9.11, 7.74], [0.13, 4.14, 9.71], [-0.05, 6.04, 10.18], [-5.43, 9.35, 10.1], [0.12, 1.31, 10.65], [-5.43, 9.7, 12.38], [1.69, 4.97, 12.94], [0.13, 1.65, 12.94], [-5.42, 6.87, 13.51], [0.14, 2.07, 15.21], [-0.03, 3.97, 15.78], [-5.42, 7.29, 15.78], [-0.21, 5.88, 16.34], [-5.41, 7.71, 18.05], [-5.58, 9.62, 18.61], [-0.2, 6.3, 18.61], [1.54, 4.88, 19.17], [-7.14, 6.72, 20.88], [-0.02, 1.99, 21.44], [1.55, 5.3, 21.44], [-0.19, 3.89, 22.0], [1.54, 5.66, 23.81], [-5.61, 7.58, 24.33], [-0.14, 4.24, 24.18], [-5.79, 9.47, 24.92], [-0.2, 4.34, 27.89], [-4.22, 12.78, 27.02], [-5.78, 9.49, 27.2], [-3.66, 7.96, 27.91], [-1.63, 5.25, 6.94], [1.69, 7.18, 7.31], [-3.35, 3.95, 7.44], [-1.59, 2.47, 7.74], [-3.34, 4.14, 9.71], [-3.52, 6.04, 10.18], [-1.61, 2.71, 10.1], [-0.22, 7.94, 10.65], [-1.61, 3.07, 12.38], [-1.78, 4.97, 12.94], [-0.22, 8.29, 12.94], [1.52, 6.87, 13.51], [-0.21, 8.71, 15.21], [-3.51, 3.97, 15.78], [1.53, 7.29, 15.78], [-3.68, 5.88, 16.34], [1.54, 7.71, 18.05], [-1.76, 2.98, 18.61], [-3.67, 6.3, 18.61], [-1.93, 4.88, 19.17], [-0.19, 6.72, 20.88], [-0.36, 8.62, 21.44], [-1.93, 5.3, 21.44], [-3.66, 3.89, 22.0], [-1.91, 5.62, 23.78], [1.42, 7.6, 24.22], [-3.67, 4.21, 24.26], [-1.81, 2.9, 24.67], [-3.58, 4.18, 26.64], [-0.38, 6.19, 27.0], [-1.95, 2.76, 26.94], [-0.27, 1.46, 27.13], [-0.56, 3.64, 46.82], [0.26, 2.36, 46.3], [-0.31, 0.79, 46.32], [1.77, 6.78, 46.27], [0.8, 6.09, 46.21], [-0.4, 4.92, 45.77], [-5.52, 9.15, 45.51], [0.07, 4.32, 44.18], [1.57, 3.46, 44.04], [-4.42, 11.15, 43.8], [0.09, 8.64, 43.55], [-2.13, 2.77, 43.32], [-1.15, 4.14, 42.97], [-5.78, 8.87, 42.8], [-0.31, 3.9, 41.48], [0.68, 2.49, 41.3], [-0.35, 1.2, 40.93], [1.94, 6.98, 40.77], [1.16, 6.07, 40.62], [-0.21, 5.13, 40.27], [-5.36, 9.31, 40.11], [0.11, 4.33, 38.76], [1.61, 3.47, 38.6], [-4.31, 11.05, 38.25], [0.12, 8.64, 38.09], [-2.18, 2.86, 37.94], [-1.14, 4.15, 37.57], [-5.79, 8.87, 37.4], [-0.31, 3.9, 36.07], [0.68, 2.49, 35.9], [-0.35, 1.2, 35.52], [1.94, 6.98, 35.36], [1.16, 6.07, 35.21], [-0.21, 5.13, 34.86], [-5.36, 9.31, 34.7], [0.09, 4.31, 33.35], [1.57, 3.43, 33.18], [-4.43, 11.09, 32.76], [0.08, 8.62, 32.72], [-2.12, 2.75, 32.67], [-1.18, 4.08, 32.19], [-5.86, 8.77, 32.05], [-0.42, 3.75, 30.66], [0.59, 2.34, 30.52], [-0.46, 0.97, 30.34], [1.8, 6.83, 30.01], [0.99, 6.01, 29.64], [-0.4, 4.98, 29.45], [-5.52, 9.15, 29.36], [-4.21, 6.96, 46.82], [-3.38, 5.67, 46.3], [-3.95, 4.11, 46.32], [-1.87, 10.1, 46.27], [-2.84, 9.41, 46.21], [-4.05, 8.24, 45.77], [-1.87, 5.84, 45.51], [-3.58, 7.64, 44.18], [-2.07, 6.78, 44.04], [-0.77, 7.84, 43.8], [-3.55, 11.96, 43.55], [-5.78, 6.09, 43.32], [-4.8, 7.45, 42.97], [-2.13, 5.56, 42.8], [-3.96, 7.22, 41.48], [-2.97, 5.81, 41.3], [-3.99, 4.51, 40.93], [-1.71, 10.3, 40.77], [-2.48, 9.39, 40.62], [-3.86, 8.45, 40.27], [-1.72, 5.99, 40.11], [-3.54, 7.65, 38.76], [-2.04, 6.78, 38.6], [-0.67, 7.73, 38.25], [-3.53, 11.96, 38.09], [-5.82, 6.18, 37.94], [-4.79, 7.47, 37.57], [-2.14, 5.56, 37.4], [-3.96, 7.22, 36.07], [-2.97, 5.81, 35.9], [-3.99, 4.51, 35.52], [-1.71, 10.3, 35.36], [-2.48, 9.39, 35.21], [-3.86, 8.45, 34.86], [-1.72, 5.99, 34.7], [-3.57, 7.62, 33.36], [-2.07, 6.76, 33.19], [-0.8, 7.81, 32.78], [-3.54, 11.9, 32.65], [-5.73, 6.02, 32.54], [-4.81, 7.41, 32.16], [-2.18, 5.49, 32.05], [-3.95, 7.2, 30.66], [-2.97, 5.78, 30.53], [-4.04, 4.44, 30.28], [-1.83, 10.35, 30.0], [-2.71, 9.6, 29.63], [-4.01, 8.46, 29.46], [-1.82, 5.86, 29.32]], "relaxed_positions_A": [[-5.1, 5.25, 6.94], [-1.78, 7.18, 7.31], [-3.7, 10.59, 7.44], [-1.94, 9.11, 7.74], [-3.69, 10.78, 9.71], [-3.86, 12.68, 10.18], [-1.96, 9.35, 10.1], [-3.69, 7.94, 10.65], [-1.95, 9.7, 12.38], [-5.25, 4.97, 12.94], [-3.69, 8.29, 12.94], [-1.95, 6.87, 13.51], [-3.68, 8.71, 15.21], [-3.85, 10.61, 15.78], [-1.94, 7.29, 15.78], [-4.02, 12.51, 16.34], [-1.94, 7.71, 18.05], [-2.11, 9.62, 18.61], [-4.02, 12.93, 18.61], [-2.28, 11.52, 19.17], [-3.66, 6.72, 20.88], [-3.83, 8.62, 21.44], [-5.4, 5.3, 21.44], [-4.0, 10.52, 22.0], [-5.4, 5.71, 23.78], [-2.11, 7.56, 24.17], [-4.03, 10.88, 24.29], [-2.34, 9.48, 24.62], [-3.99, 10.85, 26.66], [-3.58, 5.99, 27.37], [-2.24, 9.47, 26.92], [-0.54, 8.01, 26.3], [1.84, 5.25, 6.94], [-5.25, 7.18, 7.31], [0.12, 3.95, 7.44], [-5.41, 9.11, 7.74], [0.13, 4.14, 9.71], [-0.05, 6.04, 10.18], [-5.43, 9.35, 10.1], [0.12, 1.31, 10.65], [-5.43, 9.7, 12.38], [1.69, 4.97, 12.94], [0.13, 1.65, 12.94], [-5.42, 6.87, 13.51], [0.14, 2.07, 15.21], [-0.03, 3.97, 15.78], [-5.42, 7.29, 15.78], [-0.21, 5.88, 16.34], [-5.41, 7.71, 18.05], [-5.58, 9.62, 18.61], [-0.2, 6.3, 18.61], [1.54, 4.88, 19.17], [-7.14, 6.72, 20.88], [-0.02, 1.99, 21.44], [1.55, 5.3, 21.44], [-0.19, 3.89, 22.0], [1.54, 5.69, 23.79], [-5.61, 7.6, 24.33], [-0.14, 4.27, 24.19], [-5.78, 9.5, 24.89], [-0.21, 4.32, 27.85], [-4.21, 12.79, 26.99], [-5.77, 9.5, 27.18], [-3.71, 7.94, 27.84], [-1.63, 5.25, 6.94], [1.69, 7.18, 7.31], [-3.35, 3.95, 7.44], [-1.59, 2.47, 7.74], [-3.34, 4.14, 9.71], [-3.52, 6.04, 10.18], [-1.61, 2.71, 10.1], [-0.22, 7.94, 10.65], [-1.61, 3.07, 12.38], [-1.78, 4.97, 12.94], [-0.22, 8.29, 12.94], [1.52, 6.87, 13.51], [-0.21, 8.71, 15.21], [-3.51, 3.97, 15.78], [1.53, 7.29, 15.78], [-3.68, 5.88, 16.34], [1.54, 7.71, 18.05], [-1.76, 2.98, 18.61], [-3.67, 6.3, 18.61], [-1.93, 4.88, 19.17], [-0.19, 6.72, 20.88], [-0.36, 8.62, 21.44], [-1.93, 5.3, 21.44], [-3.66, 3.89, 22.0], [-1.91, 5.64, 23.76], [1.43, 7.63, 24.24], [-3.67, 4.23, 24.27], [-1.8, 2.93, 24.65], [-3.59, 4.16, 26.62], [-0.39, 6.18, 26.96], [-1.94, 2.78, 26.94], [-0.26, 1.47, 26.98], [-0.56, 3.63, 46.79], [0.26, 2.35, 46.27], [-0.31, 0.78, 46.28], [1.77, 6.77, 46.24], [0.8, 6.08, 46.18], [-0.4, 4.92, 45.74], [-5.52, 9.15, 45.48], [0.07, 4.31, 44.14], [1.57, 3.45, 44.0], [-4.41, 11.15, 43.77], [0.09, 8.63, 43.52], [-2.13, 2.77, 43.29], [-1.15, 4.13, 42.93], [-5.78, 8.87, 42.77], [-0.31, 3.89, 41.44], [0.68, 2.48, 41.27], [-0.35, 1.19, 40.89], [1.94, 6.97, 40.74], [1.16, 6.06, 40.59], [-0.21, 5.12, 40.23], [-5.36, 9.3, 40.08], [0.11, 4.32, 38.73], [1.61, 3.46, 38.57], [-4.31, 11.04, 38.22], [0.12, 8.63, 38.06], [-2.17, 2.85, 37.91], [-1.14, 4.14, 37.53], [-5.79, 8.87, 37.36], [-0.31, 3.89, 36.04], [0.68, 2.48, 35.86], [-0.35, 1.19, 35.49], [1.94, 6.97, 35.33], [1.16, 6.06, 35.18], [-0.21, 5.12, 34.83], [-5.36, 9.3, 34.67], [0.09, 4.31, 33.31], [1.58, 3.42, 33.15], [-4.41, 11.07, 32.71], [0.09, 8.6, 32.68], [-2.1, 2.73, 32.62], [-1.18, 4.08, 32.16], [-5.87, 8.77, 32.01], [-0.42, 3.75, 30.62], [0.6, 2.34, 30.49], [-0.44, 0.96, 30.26], [1.81, 6.83, 29.94], [0.98, 6.03, 29.54], [-0.41, 4.97, 29.41], [-5.51, 9.16, 29.32], [-4.21, 6.95, 46.79], [-3.38, 5.67, 46.27], [-3.95, 4.1, 46.28], [-1.87, 10.09, 46.24], [-2.84, 9.4, 46.18], [-4.05, 8.23, 45.74], [-1.87, 5.83, 45.48], [-3.58, 7.63, 44.14], [-2.07, 6.77, 44.0], [-0.77, 7.83, 43.77], [-3.55, 11.95, 43.52], [-5.78, 6.08, 43.29], [-4.8, 7.44, 42.93], [-2.13, 5.55, 42.77], [-3.96, 7.21, 41.44], [-2.97, 5.8, 41.27], [-3.99, 4.51, 40.89], [-1.71, 10.29, 40.74], [-2.48, 9.38, 40.59], [-3.86, 8.44, 40.23], [-1.72, 5.98, 40.08], [-3.54, 7.64, 38.73], [-2.04, 6.78, 38.57], [-0.67, 7.72, 38.22], [-3.53, 11.95, 38.06], [-5.82, 6.17, 37.91], [-4.79, 7.46, 37.53], [-2.14, 5.55, 37.36], [-3.96, 7.21, 36.04], [-2.97, 5.8, 35.86], [-3.99, 4.51, 35.49], [-1.71, 10.29, 35.33], [-2.48, 9.38, 35.18], [-3.86, 8.44, 34.83], [-1.72, 5.98, 34.67], [-3.57, 7.62, 33.32], [-2.07, 6.75, 33.17], [-0.8, 7.8, 32.74], [-3.52, 11.88, 32.6], [-5.71, 6.0, 32.47], [-4.81, 7.4, 32.13], [-2.17, 5.49, 32.0], [-3.94, 7.2, 30.61], [-2.96, 5.77, 30.49], [-4.05, 4.43, 30.25], [-1.81, 10.33, 29.92], [-2.65, 9.56, 29.48], [-4.0, 8.46, 29.42], [-1.84, 5.83, 29.25]], "largest_force_eV_per_A": 0.053}, "notes_on_the_results": {"warnings": ["The joined cell has rearranged, moving an atom of O in HgCdO₂ by 1.5 Å, and another search could end elsewhere."]}, "run_times": ["structure search with the learned potential PET-MAD and D3 (194 atoms): 617 s on 16 vCPUs (AMD EPYC).", "r²SCAN+rVV10 potentials and edges of a bulk crystal in our DFT code, 2 runs (4 to 14 atoms): 4 to 5 s each on 16 vCPUs (AMD EPYC).", "HSE06 band edges of a bulk crystal in our DFT code, 2 runs (4 to 14 atoms): 6 to 16 s each on 16 vCPUs (AMD EPYC).", "r²SCAN+rVV10 relaxation of a slab in our DFT code, 3 runs (96 to 194 atoms): 47 to 496 s each on 16 vCPUs (Intel Xeon).", "r²SCAN+rVV10 single point of a slab in our DFT code, 3 runs (96 to 194 atoms): 49 to 161 s each on 16 vCPUs (Intel Xeon)."]}